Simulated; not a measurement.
{"formula": "Gd2Ti4O11", "space_group": "C2/c", "property": "Bader charges", "method": {"name": "r²SCAN, with Bader's analysis of the density", "program": "our DFT code", "known_error": "In our tests on over 100 crystals, our DFT code's and VASP's mean charges of an element differed by 0.01 e in the median, and by about 0.3 e at most, in perchlorates, where our DFT code's match a calculation with all the electrons."}, "notes": ["Sites are numbered by element in the order of the structure's list, and are given only where an element's atoms differ by 0.05 e or more.", "A Bader charge is not an oxidation state: in a salt it's usually smaller, and in an alloy it also counts how the atoms share the space.", "Our own script averages the atoms' charges, and gives any maximum of the density on a bond between two like atoms of a non-metal or metalloid to those atoms.", "The remaining notes are on the crystal's structure and ground state.", "In a wide-gap oxide of Ti, V, Nb, Ta, Mo or W, the gap in r²SCAN is typically 0 to 15% below the measured edge of absorption, by our tests.", "r²SCAN can choose the wrong magnetic order, or give one to a crystal that really has none."], "caution": "The crystal's structure or ground state is in some doubt; see the notes after the results.", "structure": {"cell": {"a": 13.386, "b": 5.061, "c": 12.589, "beta": 108.85}, "sites": [["Gd", "8f", 0.1976, 0.0071, 0.0939], ["Ti", "8f", 0.0306, 0.4474, 0.9027], ["Ti", "8f", 0.1123, 0.0592, 0.3096], ["O", "4e", 0, 0.3472, 0.25], ["O", "8f", 0.0462, 0.1395, 0.6671], ["O", "8f", 0.0688, 0.347, 0.0564], ["O", "8f", 0.1401, 0.2748, 0.4416], ["O", "8f", 0.1607, 0.2325, 0.9025], ["O", "8f", 0.2212, 0.1764, 0.2757]], "relaxed_in": "r²SCAN", "starting_structure": "a guess, made by putting other elements into another crystal's structure, and relaxing or resizing it with learned potentials"}, "values": {"mean_charges_e": {"Gd": 2.24, "Ti": 2.3, "O": -1.25}, "charges_of_unlike_sites_e": {"Ti1": 2.34, "Ti2": 2.26, "O1": -1.31, "O2": -1.28, "O3": -1.19, "O4": -1.27, "O5": -1.28, "O6": -1.17}, "mean_basin_volumes_Å3": {"Gd": 14.3, "Ti": 7.0, "O": 13.2}}, "ground_state": {"method": "r²SCAN", "program": "our DFT code", "energy_above_hull_meV_per_atom": 0, "magnetic_order": "antiferromagnetic", "kind_of_order_is_decided_in_this_method": false}, "notes_on_the_results": {"notes": ["The remaining notes are on the crystal's structure and ground state.", "The magnetic order is undecided, since the lowest states are too close to rank with confidence."]}, "run_times": {"this_property": ["Our DFT code, r²SCAN single point with Bader charges (34 atoms, 120 k-points, spin-polarised): 1.9 min on 16 vCPUs (AMD EPYC)."]}}